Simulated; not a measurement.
{"property": "nucleation of a metal on a surface: a small cluster, flat against heaped", "metal": "Ir", "atoms": 6, "substrate": "graphene", "series": ["Ir clusters on graphene, by the number of atoms", "Clusters of 6 atoms on graphene, by the metal", "Clusters of 6 Ir atoms, by the substrate"], "slab": "It's one free-standing layer. Its cell has 50 atoms.", "method": "Plane-wave PAW DFT in our DFT code, with a dipole correction, a 4×4 k-mesh and 0.05 eV of Gaussian smearing, from which the energies are extrapolated to none. r²SCAN+rVV10 (cutoff 570 eV) chose the structures. PBEsol (420 eV) and rev-vdW-DF2 (420 eV) relaxed those again wherever they give a value, with no wider search. Each of these has its own lattice constant. In our DFT code each final energy had a search for lower electronic states with collinear spins, which doesn't try every magnetic order. There is no spin–orbit, zero-point or thermal term, and no vibrations were calculated. The free atom is in each method's lowest state, which needn't be the real atom's.", "search": "The learned potentials PET-MAD-S v1.6.0 and PET-OMat-S v1.0.0 (with D3) and a third one relaxed 610 random, grown and altered starts, and any that split or came within 4.3 Å of its periodic image was dropped. r²SCAN+rVV10 at 450 eV on a 2×2 k-mesh shifted off Γ began to relax 20 of their low structures, and went on with 5, of which 3 had the full settings. A potential also chose some of the relaxations' steps, but every structure here ends on DFT's own forces (at most 0.06 eV/Å, or 0.08 in the other relaxed methods). In PBEsol the lone adatom is a lower one, at another site or spin than the one that is printed, from a separate search for its diffusion in the same cell. The clusters had no such search, so that is left out of the agreement on the binding's sign.", "definitions": "A cluster is heaped if an atom sits on top of others, or stands over 1.2 Å above one and clearly further from the slab, so an upright one counts. Any other is called flat, and can be tilted, puckered or even three-dimensional. Either may be a saddle. One under which a bond of the slab has parted counts apart, as reacted. Reactions, alloying and defects weren't searched for. But for their difference, the energies are of the lower of flat and heaped, and a positive binding is a gain.", "known_errors": "This method missed our own marks against measurements. In r²SCAN+rVV10, dimers' binding on metals had a median error of 47% (0.09 eV; always guessing the measured median gives 34%), too strong in 6 of 14, with the right sign in 10 of 11 changes over 0.1 eV. Lone atoms' binding, nearly all on metals, had a median error of 26% (0.53 eV; always guessing the measured median gives 15%), too strong in 21 of 26, with the right sign in 48 of 62 changes over 0.1 eV. Whether the flat cluster of six is the lower gave the observed wetting in 50 of 59 pairs, and wrongly said 'wets' in 9 and 'does not wet' in 0, while guessing that metals alone are wetted gets 50. No nitride, silica or passivated face was among these. A search of twice the effort from another seed, on 25 random pairs of this sort, ended over 0.1 eV lower for 8 of 129 structures and as much higher for 1 (by at most 1.2 eV, or 11% of that one's binding against free atoms). It found 6 forms that the first hadn't, and missed 3. With a denser mesh (and a metal one layer thicker) or a wider sheet, the binding per atom of 12 clusters of four against free atoms moved by at most 0.09 eV (2%). Heaped less flat moved by at most 0.11 eV (10% of its mean size), but for one case whose new search missed the lowest heap, by 2.0 eV.", "doubts": ["Some of these results are doubtful; see the notes after them."], "energies_eV": {"heaped less flat, for the whole cluster (positive if flat is lower)": {"r²SCAN+rVV10": -1.04, "PBEsol": -1.22, "rev-vdW-DF2": -0.82}, "binding per atom, against lone adatoms": {"r²SCAN+rVV10": 3.07, "PBEsol": 3.2, "rev-vdW-DF2": 3.05}, "binding of the last atom, against a lone adatom": {"r²SCAN+rVV10": 4.53, "PBEsol": 4.88, "rev-vdW-DF2": 4.56}, "energy per atom over the bulk metal": {"r²SCAN+rVV10": 3.33, "PBEsol": 3.3, "rev-vdW-DF2": 3.14}, "binding per atom, against free atoms": {"r²SCAN+rVV10": 4.24, "PBEsol": 5.08, "rev-vdW-DF2": 4.57}, "binding against two clusters, of 4 and 2 atoms": {"r²SCAN+rVV10": 5.08, "PBEsol": 5.24, "rev-vdW-DF2": 4.84}, "binding against two clusters, of 3 and 3 atoms": {"r²SCAN+rVV10": 5.28, "PBEsol": 5.99, "rev-vdW-DF2": 5.53}}, "agreement_on_the_sign": {"heaped less flat, for the whole cluster (positive if flat is lower)": "all 3 methods agree", "binding per atom, against lone adatoms": "all 2 methods agree"}, "structures_in_r²SCAN+rVV10": {"surface_cell_ang": [[12.27, 0.0], [6.14, 10.63]], "flat": {"shape": "planar", "raised_atoms": 0, "distances_between_neighbours_ang": [2.26, 2.35, 2.35, 2.39, 2.39, 2.4, 2.4], "each_atom's_nearest_in_the_slab_ang": ["C 3.28", "C 2.17", "C 2.18", "C 3.27", "C 2.18", "C 2.17"], "heights_over_the_clean_slab's_highest_atom_but_H_ang": [2.93, 2.25, 2.26, 2.92, 2.26, 2.25], "largest_move_of_a_slab_atom_but_H_ang": 0.34, "bader_charge_e": 0.43, "atoms'_Hirshfeld_moments_muB": [-0.8, 0.1, 0.4, -0.2, 0.4, 0.1], "moment_of_the_cell_muB": 0.1, "work_function_eV": 5.16, "binding_within_the_cluster_lifted_off_and_frozen_eV": 22.81, "binding_of_that_frozen_cluster_to_the_slab_eV": 1.61, "distance_to_its_periodic_image_ang": 7.7, "atoms_from_its_middle_ang": ["Ir 0.00 1.14 0.45", "Ir 2.30 1.17 -0.23", "Ir -2.30 -1.17 -0.22", "Ir 0.00 -1.13 0.44", "Ir 2.30 -1.18 -0.22", "Ir -2.30 1.17 -0.23"], "nearest_slab_atoms_ang": ["C -2.42 1.39 -2.38", "C 2.42 1.39 -2.38", "C 2.43 -1.41 -2.38", "C -2.43 -1.41 -2.39", "C 3.70 0.70 -2.44", "C -3.70 0.70 -2.44", "C -3.70 -0.71 -2.44", "C 3.70 -0.71 -2.44", "C -2.45 2.83 -2.41", "C 2.45 2.83 -2.41", "C 2.45 -2.85 -2.41", "C -2.45 -2.85 -2.41", "C -1.21 0.69 -2.78", "C 1.21 0.69 -2.78", "C 1.21 -0.71 -2.78", "C -1.21 -0.71 -2.78", "C 0.00 -1.43 -2.82", "C 0.00 1.41 -2.82"]}, "heaped": {"shape": "three-dimensional", "raised_atoms": 2, "distances_between_neighbours_ang": [2.37, 2.42, 2.42, 2.44, 2.44, 2.44, 2.44, 2.5, 2.5], "each_atom's_nearest_in_the_slab_ang": ["C 4.50", "C 2.24, C 2.37", "C 2.24, C 2.37", "C 2.24, C 2.37", "C 2.24, C 2.37", "C 4.50"], "heights_over_the_clean_slab's_highest_atom_but_H_ang": [4.3, 2.2, 2.2, 2.2, 2.2, 4.3], "largest_move_of_a_slab_atom_but_H_ang": 0.28, "bader_charge_e": 0.55, "atoms'_Hirshfeld_moments_muB": [0.8, 0.9, 0.9, 0.9, 0.9, 0.8], "moment_of_the_cell_muB": 5.5, "work_function_eV": 4.11, "binding_within_the_cluster_lifted_off_and_frozen_eV": 23.64, "binding_of_that_frozen_cluster_to_the_slab_eV": 1.83, "distance_to_its_periodic_image_ang": 9.0, "atoms_from_its_middle_ang": ["Ir -1.03 -0.59 1.40", "Ir -1.67 0.47 -0.70", "Ir -0.42 -1.69 -0.70", "Ir 0.42 1.69 -0.70", "Ir 1.67 -0.47 -0.70", "Ir 1.03 0.59 1.40"], "nearest_slab_atoms_ang": ["C 0.62 1.77 -2.93", "C -0.62 -1.77 -2.93", "C 1.84 -0.35 -2.93", "C -1.84 0.35 -2.93", "C 0.59 -2.49 -2.69", "C -0.59 2.49 -2.69", "C 1.86 -1.76 -2.69", "C -1.86 1.76 -2.69", "C 3.09 0.36 -2.99", "C -3.09 -0.36 -2.99", "C -0.60 -0.35 -3.17", "C 0.60 0.35 -3.17", "C 1.86 2.49 -2.99", "C -1.86 -2.49 -2.99", "C -0.61 3.91 -2.75", "C 0.61 -3.91 -2.75", "C 3.09 -2.48 -2.75", "C -3.09 2.48 -2.75"]}}, "lone_adatom": {"binding_against_the_free_atom_eV": {"r²SCAN+rVV10": 1.18, "PBEsol": 1.88, "rev-vdW-DF2": 1.52}, "in_r²SCAN+rVV10": {"each_atom's_nearest_in_the_slab_ang": ["C 2.06, C 2.06"], "heights_over_the_clean_slab's_highest_atom_but_H_ang": [2.18], "largest_move_of_a_slab_atom_but_H_ang": 0.25, "bader_charge_e": 0.1, "atoms'_Hirshfeld_moments_muB": [1.0], "moment_of_the_cell_muB": 1.0, "work_function_eV": 4.16}}, "free_atom's_unpaired_electrons": {"r²SCAN+rVV10": 3.0, "PBEsol": 3.0, "rev-vdW-DF2": 3.0, "r²SCAN+rVV10 in VASP": 3.0}, "bulk_metal_cohesive_energy_eV": {"r²SCAN+rVV10": 7.58, "PBEsol": 8.38, "rev-vdW-DF2": 7.71}, "clean_slab_in_r²SCAN+rVV10": {"work_function_eV": 4.27}, "other_runs": "Those of the lone adatom, the clean slab and the other references are in this pair's record of two atoms, and each smaller cluster's in its own.", "notes_on_the_results": {"doubts": ["The program questioned the state or energy of the flat cluster in PBEsol (unconfirmed_state) and the flat cluster in rev-vdW-DF2 (unconfirmed_state)."]}, "run_times": ["relaxations with a learned potential, and not DFT, 5 runs (56 atoms): 1 to 11 s each on one shared H100.", "search for a cluster's structures on the learned potential PET-MAD-S v1.6.0 (56 atoms): 597 s on 8 vCPUs (AMD EPYC).", "search for a cluster's structures on the learned potential PET-OMat-S v1.0.0 (56 atoms): 417 s on 8 vCPUs (AMD EPYC).", "r²SCAN+rVV10 points of a first look at a cluster, in our DFT code, 13 runs (56 atoms): 99 to 291 s each on 8 vCPUs (AMD EPYC).", "r²SCAN+rVV10 points of a first look at a cluster (first steps chosen on PET-MAD-S v1.6.0, corrected to them), in our DFT code, 4 runs (56 atoms): 123 to 212 s each on 8 vCPUs (AMD EPYC).", "r²SCAN+rVV10 points of a first look at a cluster (first steps chosen on PET-OMat-S v1.0.0, corrected to them), in our DFT code, 3 runs (56 atoms): 204 to 377 s each on 8 vCPUs (AMD EPYC).", "r²SCAN+rVV10 points that relax a cluster, in our DFT code, 5 runs (56 atoms): 106 to 182 s each on 8 vCPUs (AMD EPYC).", "r²SCAN+rVV10 points that relax a cluster, with the search for lower states, in our DFT code, 3 runs (56 atoms): 694 to 847 s each on 16 vCPUs (AMD EPYC).", "PBEsol points that relax a cluster, with the search for lower states, in our DFT code, 2 runs (56 atoms): 242 to 301 s each on 16 vCPUs (AMD EPYC).", "rev-vdW-DF2 points that relax a cluster, with the search for lower states, in our DFT code, 2 runs (56 atoms): 247 to 368 s each on 16 vCPUs (AMD EPYC).", "r²SCAN+rVV10 single points of a cluster lifted off its slab, with the search for lower states, in our DFT code, 2 runs (6 atoms): 835 to 853 s each on 8 vCPUs (AMD EPYC)."]}